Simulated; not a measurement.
{"property": "cleavage with guests", "host": "C", "host_structure": "diamond-cubic", "plane": "(1 1 1)", "guest": "H between sites", "coverage": "18.24 per nm², which is 1 in 1 of the plane's own cells", "series": ["The cleavage of diamond-cubic C on (1 1 1), with guests between sites, 1 in 1 cell", "The cleavage of diamond-cubic C on (1 1 1), with H between sites"], "definition": "The guests lie in an ordered sheet at the cut. The work of separation is the energy to part the crystal at a cut, per unit area, and so is the sum of the two new faces' energies. The rigid one moves the two sides apart with no atom relaxed, and the traction is its slope with the opening. The relaxed work's change for each guest is the guest's energy on the new face less that in the crystal, which is the segregation energy in Rice and Wang's theory of embrittlement. A negative one weakens the crystal. The number of guests is fixed, as in a fast fracture, and every cell is neutral. The relaxed work takes them from their lowest form in the crystal to their lowest on a face, and the rigid one parts the crystal as it has relaxed around them. The rigid values are those of one cut. The cut one layer further along, or one that leaves the guests on the other half, can be weaker. Other defects of the same atoms in the crystal, such as a guest on a host atom's site, with that atom pushed out, weren't searched, and may be lower. The z axis is the plane's normal, so a slab's upper face is (1 1 1).", "method": "r²SCAN in VASP 6.6.1 (a patched build), on 10 sites that are 10.3 Å thick, in a cell of 2.52 × 2.52 Å at 60°, with about 12.5 Å of vacuum once they're apart. The learned potential PET-MAD ranked the plane's cuts, of which r²SCAN's lowest was taken, and searched the clean faces for a reconstruction in this cell. It then relaxed the guest from a grid over the faces and from just under them, and from the crystal's empty spheres and bonds near the cut, in 149 relaxations. r²SCAN relaxed the lowest forms, and every value and structure here is DFT's. In the crystal the plane's lattice and the cell's lean were held, and its height relaxed on the coarser mesh, so the traction at no opening isn't quite zero. Moments were tried with the guest in the crystal. Proposed forms in which a layer peels off, or a whole dense plane of a clean face slides onto other sites, were left out, since in a metastable crystal they begin another phase. The slab's middle, with 2 of its atoms, was held as in the crystal. The rest was relaxed on 64 k-points, and the energy is on 169 k-points, with Gaussian smearing of 0.1 eV and, where its faces differ, a dipole correction. A relaxation had that only if the slab has a gap and its two vacuum levels differ by over 1 eV. The closed cell has the same points in the plane, and its cut was opened by lengthening its third vector, with fewer points along that as it opens. All values are from plane waves to 600 eV and the PAW datasets C_GW_new and H_GW. Stresses were corrected for the basis's Pulay stress. Moments, parallel on each face, were tried on the atoms that lose bonds, in the rigid cut and in any low slab with a gap under 0.6 eV. A magnetic state is given if it's over 4 meV lower, so where moments are just setting in, a traction can be too high by a few per cent of the peak. PBEsol and r²SCAN+rVV10 repeated the key energies, and the traction at r²SCAN's peak, as single points on its structures, strained to their own lattices, but for r²SCAN+rVV10, which is on r²SCAN's. HSE06 repeated the relaxed work on the unstrained structures and 36 k-points, with r²SCAN's change to the finer mesh added. The other functionals had the starting moments of r²SCAN's magnetic states, and tried no others. Bader's charges are from critic2. Neighbours are listed out to 1.88 Å, or to 1.22 times the nearest one's distance if that is more, and gaps are those on the k-mesh. There is no spin–orbit coupling, zero-point motion or temperature.", "known_errors": "Values of this sort haven't been checked against measurements. In a few tests, a finer k-mesh, a thicker slab or single points in a second code, our DFT code, moved a guest's change in the relaxed work by about 0.01 eV, or under 1% of its cell's work. A harder search of 9 random cases moved none by over 0.01 eV. Those forms are included, but a face, or a guest on a site, may have a lower one too. The changes in the rigid work and the traction depend far more on the guest's form, and on how it lies to the cut: with N in AlN, two equally low forms give the first as 0.0 and −1.0 eV. ", "doubts": ["Some of these results are doubtful; see the notes after them."], "change_in_the_relaxed_work_eV_per_guest": {"r2SCAN": -3.33, "PBEsol": -3.79, "r2SCAN+rVV10": -3.46, "HSE06": -3.61}, "agreement_on_that_change": "The methods agree on the sign. They span 0.46 eV, or 13% of their mean size.", "change_in_the_relaxed_work_percent": {"r2SCAN": -98.4, "PBEsol": -98.5, "r2SCAN+rVV10": -95.4, "HSE06": -99.2}, "change_in_the_rigid_work_eV_per_guest": {"r2SCAN": -3.85, "PBEsol": -4.31, "r2SCAN+rVV10": -3.98}, "change_in_the_peak_traction_percent": {"r2SCAN": -99.1, "PBEsol": -99.2, "r2SCAN+rVV10": -98.0}, "agreement_on_the_traction's_change": "The methods agree on the sign. They span 1.2 percentage points, or 1% of their mean size.", "relaxed_work_of_separation_J_per_m2": {"with_guests": {"r2SCAN": 0.16, "PBEsol": 0.167, "r2SCAN+rVV10": 0.49, "HSE06": 0.087}, "clean": {"r2SCAN": 9.89, "PBEsol": 11.25, "r2SCAN+rVV10": 10.61, "HSE06": 10.65}}, "peak_traction_GPa": {"with_guests": {"r2SCAN": 0.95, "PBEsol": 0.83, "r2SCAN+rVV10": 2.15}, "clean": {"r2SCAN": 106.9, "PBEsol": 106.2, "r2SCAN+rVV10": 108.1}}, "cut": {"bonds_broken_in_the_cell": "1 C–C of 1.54 Å", "outermost_atoms": "1 C on both faces", "gap_between_its_atomic_planes_ang": 1.54}, "perfect_crystal_r2SCAN": {"space_group": "Fd-3m (227)", "conventional_cell_to_which_the_indices_refer": {"a_ang": 3.558}, "gap_eV": 4.36, "atoms": [{"element": "C", "neighbours_ang": "4 C at 1.541", "bader_charge_e": 0.0}]}, "guest_in_the_crystal_r2SCAN": {"distance_from_the_cut's_middle_ang": 0.83, "neighbours_ang": "1 C at 1.103", "bader_charge_e": 0.02, "moment_muB": 0.0, "expansion_along_the_normal_on_the_coarser_mesh_ang": 2.24, "gap_eV": 0.99, "starts_on_the_coarser_mesh": [{"start": "one of the search's", "energy_eV": 0.55, "distance_from_the_cut's_middle_ang": 0.0, "neighbours_ang": "2 C at 1.371"}, {"start": "one of the search's", "energy_eV": 0.31, "distance_from_the_cut's_middle_ang": 0.58, "neighbours_ang": "1 C at 1.110"}, {"start": "a trial of moments on every atom", "energy_eV": 0.54, "distance_from_the_cut's_middle_ang": 0.0, "neighbours_ang": "2 C at 1.371", "moment_muB": 0.0}, {"start": "a trial of moments on every atom", "ended": "as the one given"}, {"start": "the largest empty sphere, with a moment", "energy_eV": 3.32, "distance_from_the_cut's_middle_ang": 0.79, "neighbours_ang": "3 C at 1.861, 3 C at 2.194", "moment_muB": -0.03}, {"start": "a shake of the best", "energy_eV": 0.0}], "structure": {"cell_ang": [[2.516, 0.0, 0.0], [1.258, 2.179, 0.0], [-1.258, -0.726, 12.51]], "atoms_ang": ["C 0.052 -0.046 2.020", "C 1.310 0.680 2.380", "C 1.310 0.680 4.018", "C 2.568 1.407 4.511", "C 2.568 1.407 6.064", "C 3.826 2.133 6.574", "C 3.826 2.133 8.117", "C 5.085 2.859 8.629", "C 5.085 2.859 10.177", "C 6.343 3.586 10.664", "H -3.722 -0.772 11.766"]}}, "guest_on_a_face_r2SCAN": {"face": "upper", "height_over_the_host's_outermost_atom_ang": 1.1, "neighbours_ang": "1 C at 1.104", "bader_charge_e": -0.04, "moment_muB": 0.0, "slab_gap_eV": 1.55, "ionisation_energy_of_the_highest_filled_level_which_may_be_a_surface_state_eV": {"upper_face": 2.36, "lower_face": 4.87}, "moment_muB_per_cell": 1.0, "starts_on_the_coarser_mesh": [{"start": "one of the search's", "ended": "as the one given"}, {"start": "one of the search's", "energy_eV": 0.0}, {"start": "one of the search's", "energy_eV": 0.0}, {"start": "one of the search's", "energy_eV": 0.0}, {"start": "a shake of the best", "energy_eV": 0.0}, {"start": "the parted crystal", "energy_eV": 0.0}], "structure": {"cell_ang": [[2.516, 0.0, 0.0], [1.258, 2.179, 0.0], [0.0, 0.0, 21.2]], "atoms_ang": ["C 0.001 0.000 6.319", "C 1.259 0.726 6.676", "C 1.259 0.726 8.314", "C 2.517 1.453 8.808", "C 2.517 1.453 10.359", "C 3.776 2.179 10.873", "C 3.776 2.179 12.415", "C 5.034 2.906 12.927", "C 5.034 2.906 14.475", "C 6.292 3.632 14.962", "H 2.517 1.453 16.065"]}}, "clean_slab_r2SCAN": {"ionisation_energy_of_the_highest_filled_level_which_may_be_a_surface_state_eV": 4.29, "moment_muB_per_cell": 2.0, "largest_move_from_the_crystal's_sites_ang": 0.09}, "rigid_opening_with_guests_r2SCAN": {"columns": ["opening_ang", "energy_J_per_m2", "traction_GPa", "gap_eV", "largest_moment_muB"], "rows": ["0 | 0.0 | -0.04 | 0.99 | 0.51", "0.25 | 0.004 | 0.75 | 1.04 | 0.51", "0.45 | 0.016 | 0.9 | 1.07 | 0.51", "0.65 | 0.03 | 0.95 | 1.1 | 0.51", "0.9 | 0.047 | 0.83 | 1.13 | 0.51", "1.4 | 0.074 | 0.63 | 1.15 | 0.52", "2.2 | 0.099 | 0.38 | 1.29 | 0.52", "apart | 0.16 | – | 1.54 | 0.52"]}, "rigid_opening_clean_r2SCAN": {"columns": ["opening_ang", "energy_J_per_m2", "traction_GPa", "gap_eV", "largest_moment_muB"], "rows": ["0 | 0.0 | -0.05 | 4.39 | –", "0.25 | 1.453 | 93.6 | 4.01 | –", "0.45 | 3.501 | 106.9 | 3.35 | –", "0.65 | 5.602 | 101.8 | 2.49 | –", "0.9 | 7.968 | 87.2 | 1.61 | –", "1.4 | 10.403 | 22.7 | 1.99 | 0.47", "2.2 | 11.223 | 4.07 | 1.82 | 0.53", "apart | 11.421 | – | 1.89 | 0.54"]}, "notes_on_the_results": {"doubts": ["Up to an opening of 0.9 Å the work of r²SCAN's tractions is 0.07 J/m², but its energy rose by 0.05. The two should agree, unless the state changes between the points.", "The guests by themselves part the crystal by 2.2 Å, so the work is only what is left of it. A work under about 0.02 J/m², or a traction under about 0.5 GPa, is within its error of zero."]}, "run_times": ["r²SCAN relaxation of the crystal, in VASP (2 atoms): 60 s on 16 vCPUs (AMD EPYC).", "a search of cuts and their faces on the learned potential PET-MAD (10 atoms): 128 s on 16 vCPUs (AMD EPYC).", "r²SCAN relaxation of a slab, in VASP, 9 runs (10 to 11 atoms): 44 to 279 s each on 16 vCPUs (AMD EPYC).", "r²SCAN relaxation of a slab, from a shake, in VASP, 2 runs (10 to 11 atoms): 462 to 486 s each on 16 vCPUs (AMD EPYC).", "a search of faces in a wider cell on the learned potential PET-MAD (10 atoms): 139 s on 16 vCPUs (Intel Xeon).", "a search of a guest's sites on the learned potential PET-MAD, 2 runs (10 atoms): 72 to 79 s each on 16 vCPUs (AMD EPYC, Intel Xeon).", "r²SCAN single point of the closed cell, in VASP, 5 runs (10 to 11 atoms): 16 to 99 s each on 16 vCPUs (AMD EPYC).", "r²SCAN single point of a slab, in VASP, 7 runs (10 to 11 atoms): 43 to 159 s each on 16 vCPUs (AMD EPYC, Intel Xeon).", "r²SCAN single point of a partly opened cut, in VASP, 12 runs (10 to 11 atoms): 24 to 233 s each on 16 vCPUs (AMD EPYC, Intel Xeon).", "PBEsol relaxation of the crystal, in VASP (2 atoms): 18 s on 16 vCPUs (AMD EPYC).", "PBEsol single point of the closed cell, in VASP, 2 runs (10 to 11 atoms): 10 to 39 s each on 16 vCPUs (AMD EPYC).", "PBEsol single point of a slab, in VASP, 4 runs (10 to 11 atoms): 32 to 57 s each on 16 vCPUs (AMD EPYC).", "PBEsol single point of a partly opened cut, in VASP, 2 runs (10 to 11 atoms): 11 to 42 s each on 16 vCPUs (AMD EPYC, Intel Xeon).", "r²SCAN+rVV10 single point of the closed cell, in VASP, 2 runs (10 to 11 atoms): 36 to 101 s each on 16 vCPUs (AMD EPYC).", "r²SCAN+rVV10 single point of a slab, in VASP, 4 runs (10 to 11 atoms): 67 to 125 s each on 16 vCPUs (AMD EPYC, Intel Xeon).", "r²SCAN+rVV10 single point of a partly opened cut, in VASP, 2 runs (10 to 11 atoms): 35 to 113 s each on 16 vCPUs (AMD EPYC).", "HSE06 single point of the closed cell, in VASP, 2 runs (10 to 11 atoms): 196 to 313 s each on 32 vCPUs (AMD EPYC).", "HSE06 single point of a slab, in VASP, 2 runs (10 to 11 atoms): 267 to 407 s each on 32 vCPUs (AMD EPYC).", "a search of a guest's sites under the faces on the learned potential PET-MAD (10 atoms): 40 s on 16 vCPUs (AMD EPYC).", "a search of a guest's sites in the crystal on the learned potential PET-MAD (10 atoms): 82 s on 16 vCPUs (AMD EPYC).", "r²SCAN relaxation of the crystal with its guest, in VASP, 6 runs (11 atoms): 36 to 999 s each on 16 vCPUs (AMD EPYC, Intel Xeon).", "r²SCAN relaxation of the crystal with its guest, from a shake, in VASP (11 atoms): 617 s on 16 vCPUs (AMD EPYC)."]}